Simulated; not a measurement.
{"formula": "Li2AgP4O12", "space_group": "P-1", "property": "effective masses", "method": {"name": "r²SCAN without spin–orbit coupling or phonons, as the bare bands' conductivity masses, averaged over each edge's carriers at 300 K", "program": "The DFT code and BoltzTraP2 26.3.1"}, "notes": ["A carrier's mass is the harmonic mean over directions.", "The distance to the next band is the least at one k-point, among the states within 0.1 eV of the edge.", "The moments are held in their order, which a real crystal may have lost at 300 K. Another order, even of nearly the same energy, can halve or double a heavy mass.", "Values are capped at 50 mₑ. A heavier mass is only rough, and the interpolation's noise can make it far too light.", "The remaining notes are on the crystal's structure and ground state.", "r²SCAN can choose the wrong magnetic order, or give one to a crystal that really has none."], "caution": "Some of these results are doubtful; see the notes after them.", "values": {"electron_mass_mₑ": "over 50", "electron_masses_by_direction_mₑ": {"at 19° from [101]": 45, "at 2° from [10−1]": "over 50", "at 2° from the normal to the ac plane": "over 50"}, "electron_density_of_states_mass_mₑ": 17, "effective_density_of_conduction_states_at_300_K_per_cm3": 1.7e+21, "distance_to_the_next_conduction_band_of_its_spin_eV": 3.89, "hole_mass_mₑ": 42, "hole_masses_by_direction_mₑ": {"at 19° from [101]": 22, "at 6° from [011]": "over 50", "at 14° from [110]": "over 50"}, "hole_density_of_states_mass_mₑ": 14, "effective_density_of_valence_states_at_300_K_per_cm3": 1.3e+21, "distance_to_the_next_valence_band_of_its_spin_eV": 0.79}, "structure": {"cell": {"a": 5.177, "b": 7.131, "c": 7.178, "alpha": 107.04, "beta": 94.04, "gamma": 108.88}, "sites": [["Li", "2i", 0.3449, 0.2833, 0.44], ["Ag", "1a", 0, 0, 0], ["P", "2i", 0.1418, 0.5805, 0.7734], ["P", "2i", 0.335, 0.7898, 0.2039], ["O", "2i", 0.0406, 0.6499, 0.2327], ["O", "2i", 0.0406, 0.2898, 0.2157], ["O", "2i", 0.304, 0.9953, 0.2086], ["O", "2i", 0.3024, 0.5571, 0.612], ["O", "2i", 0.3523, 0.6677, 0.9805], ["O", "2i", 0.4276, 0.1963, 0.6617]], "relaxed_in": "r²SCAN", "starting_structure": "a guess, made by putting other elements into another crystal's structure, and relaxing or resizing it with learned potentials"}, "ground_state": {"method": "r²SCAN", "program": "dft", "energy_above_hull_meV_per_atom": 0, "magnetic_order": "antiferromagnetic"}, "notes_on_the_results": {"notes": ["Electrons: 45.3 mₑ at 19° from [101], 150 at 2° from [10−1] and 730 at 2° from the normal to the ac plane, with a harmonic mean of 99. Their density-of-states mass, with all bands and valleys, is 16.8 mₑ. At the edge's own wavevector, the next band of its spin lies 4.64 eV higher. Among the states within 0.1 eV of the edge, that vertical distance falls to about 3.89 eV.", "Holes: 21.8 mₑ at 19° from [101], 55 at 6° from [011] and 130 at 14° from [110], with a harmonic mean of 42.0. Their density-of-states mass, with all bands and valleys, is 14.2 mₑ. At the edge's own wavevector, the next band of its spin lies 1.03 eV lower. Among the states within 0.1 eV of the edge, that vertical distance falls to about 0.79 eV.", "The gap of these bands, 1.05 eV, is well under HSE06's, 2.47, so their edges may be other states than the real ones, or have other shapes.", "The magnetic cell is twice as large as the crystal's primitive cell. That folds the bands, so the next band can be the same one, brought from another wavevector.", "The remaining notes are on the crystal's structure and ground state.", "Without a U, the gap in r²SCAN of a compound with moments on an open d shell can be several times too narrow."], "on_the_method": {"known_error": "We have no test on magnets or on bands as narrow as its electrons' and holes', whose masses depend strongly on the functional, and whose real carriers often hop as small polarons."}}, "run_times": {"this_property": ["r²SCAN single point with band energies, 4 runs (38 atoms, 105 k-points, spin-polarised): from 43 s (bands at 47 k-points) to 3.0 min (bands at 320 k-points) on 16 vCPUs, summing to 6.2 min.", "BoltzTraP2, band interpolation and Boltzmann transport (38 atoms, 4 bands, 68 irreducible k-points): 3 s on 4 vCPUs (AMD EPYC).", "Together these used 99 vCPU-minutes."]}}